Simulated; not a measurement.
{"series": "Adsorption of water and the alcohols, ROH, on GaN(0001), with NH₂ on three in four of the top Ga atoms and NH₃ on the rest", "what_changes": "the group R", "about": "These values are gathered from the members' own records, and the series may have further members that aren't given here. A pair of members is compared in the methods that have both. The methods disagree on it if two put it in opposite orders, each by more than any stated margin, and it's otherwise too close to tell if one is within that margin. Signs are counted likewise. A percentage is null where the mean size is within the margin. Agreement between methods doesn't show that they're right.", "quantities": [{"quantity": "adsorption energy, in eV", "methods_and_checks": ["Plane-wave PAW DFT, with one adsorbate in a periodic slab's cell. A learned potential proposed the poses, r²SCAN+rVV10 relaxed the best, and the other functionals took its lowest structure, which they relaxed again on metals and left as it was elsewhere, so another form may be lower in them. Each value is for the lowest structure found in which the adsorbate stays whole, counted from the clean slab and the free adsorbate, and is negative for binding. A member that reacted in every start, or in effect in its lowest structure, is missing. Reactions weren't searched for and no barrier was calculated, so a member with no remark on a lower product may be only metastable too. Members can also differ in their cell, as each one's coverage shows, and unlike surfaces in their slab's thickness and in how fully they're ended."], "members": [{"member": "H2O", "note": "1.0 per nm²; hydrogen-bonded; its class is unchecked against measurements", "r²SCAN+rVV10": -0.37, "rev-vdW-DF2": -0.31, "RPBE-D3": -0.31, "HSE06-D3": -0.34, "ωB97M-V": -0.32}, {"member": "MeOH", "note": "1.0 per nm²; hydrogen-bonded; its class is unchecked against measurements", "r²SCAN+rVV10": -0.44, "rev-vdW-DF2": -0.38, "RPBE-D3": -0.38, "HSE06-D3": -0.41, "ωB97M-V": -0.4}, {"member": "EtOH", "note": "1.0 per nm²; hydrogen-bonded; its class is unchecked against measurements", "r²SCAN+rVV10": -0.48, "rev-vdW-DF2": -0.4, "RPBE-D3": -0.43, "HSE06-D3": -0.45, "ωB97M-V": -0.44}, {"member": "iPrOH", "note": "1.0 per nm²; hydrogen-bonded; its class is unchecked against measurements", "r²SCAN+rVV10": -0.52, "rev-vdW-DF2": -0.44, "RPBE-D3": -0.44, "HSE06-D3": -0.5, "ωB97M-V": -0.49}], "agreement": {"margin": 0.05, "all methods": {"on_each_member's_sign": {"agree": 4, "disagree": 0}, "on_each_pair's_order": {"agree": 4, "disagree": 0, "too_close_to_tell": 2}}, "rev-vdW-DF2 against r²SCAN+rVV10": {"on_each_member's_sign": {"agree": 4, "disagree": 0}, "on_each_pair's_order": {"agree": 4, "disagree": 0, "too_close_to_tell": 2}, "mean_difference": 0.07, "mean_absolute_difference_as_percent_of_the_mean_size": 15.5, "mean_absolute_difference_in_changes_between_members_as_percent_of_their_mean_size": 16.3}, "RPBE-D3 against r²SCAN+rVV10": {"on_each_member's_sign": {"agree": 4, "disagree": 0}, "on_each_pair's_order": {"agree": 4, "disagree": 0, "too_close_to_tell": 2}, "mean_difference": 0.0625, "mean_absolute_difference_as_percent_of_the_mean_size": 13.8, "mean_absolute_difference_in_changes_between_members_as_percent_of_their_mean_size": 18.4}, "HSE06-D3 against r²SCAN+rVV10": {"on_each_member's_sign": {"agree": 4, "disagree": 0}, "on_each_pair's_order": {"agree": 4, "disagree": 0, "too_close_to_tell": 2}, "mean_difference": 0.0275, "mean_absolute_difference_as_percent_of_the_mean_size": 6.1, "mean_absolute_difference_in_changes_between_members_as_percent_of_their_mean_size": 6.1}, "ωB97M-V against r²SCAN+rVV10": {"on_each_member's_sign": {"agree": 4, "disagree": 0}, "on_each_pair's_order": {"agree": 4, "disagree": 0, "too_close_to_tell": 2}, "mean_difference": 0.04, "mean_absolute_difference_as_percent_of_the_mean_size": 8.8, "mean_absolute_difference_in_changes_between_members_as_percent_of_their_mean_size": 12.2}}}]}